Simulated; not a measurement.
{"series": "Single impacts of Ar at 25 eV on bare amorphous Al₂O₃, along the normal", "what_changes": "the aim", "about": "These values are gathered from the members' own records, and the series may have further members that aren't given here. A pair of members is compared in the methods that have both. The methods disagree on it if two put it in opposite orders, each by more than any stated margin, and it's otherwise too close to tell if one is within that margin. Signs are counted likewise. A percentage is null where the mean size is within the margin. Agreement between methods doesn't show that they're right.", "quantities": [{"quantity": "the share of its energy that the projectile takes away, in %", "methods_and_checks": ["Each value is from one trajectory of a neutral atom into a slab at rest, by Born–Oppenheimer dynamics in VASP in the functional that is named. It hasn't been checked against measurements. The periodic cells are small, which can change what leaves and the damage. Such cells were tested against much larger ones with Ar, on a learned potential. Where either cell lost an atom off its top, both lost as many in about 70%. The counts of broken bonds differed by 28% of their mean. Bonds are judged by distance."], "members": [{"member": "a point 0.1 Å from the highest Al atom", "note": "In r²SCAN: The Ar is reflected, and keeps 1.33 eV (5.3% of its energy). Nothing else leaves within 195 fs. Once relaxed, atoms of the slab that have moved by over 1 Å: none. The furthest move is 0.92 Å. Bonds between its remaining atoms that are broken: 1 Al–O. New ones: 3 Al–O (1.84 to 1.96 Å).", "r²SCAN": 5.3}, {"member": "a point 0.1 Å from the highest atom, which is O", "note": "In r²SCAN: The Ar is reflected, and keeps 0.64 eV (2.6% of its energy). Nothing else leaves within 372 fs. Once relaxed, atoms of the slab that have moved by over 1 Å: 1 Al and 3 O (the deepest began 2.6 Å beneath the host's top), of which 2 took a like atom's place. The furthest move is 2.60 Å. Bonds between its remaining atoms that are broken: 4 Al–O. New ones: 9 Al–O (1.77 to 2.20 Å). Its own record lists a doubt.", "r²SCAN": 2.6}, {"member": "a point 0.1 Å from the middle of the widest gap between the top atoms", "note": "In r²SCAN: The Ar is reflected, and keeps 3.07 eV (12.3% of its energy). Nothing else leaves within 279 fs. Once relaxed, atoms of the slab that have moved by over 1 Å: 1 Al (it began 2.2 Å beneath the host's top). The furthest move is 1.46 Å. Bonds between its remaining atoms that are broken: 2 Al–O. New ones: 5 Al–O (1.94 to 2.13 Å). Its own record lists a doubt.", "r²SCAN": 12.3}, {"member": "point 1 of an evenly scattered sequence", "note": "In r²SCAN: The Ar is reflected, and keeps 1.69 eV (6.8% of its energy). Nothing else leaves within 242 fs. Once relaxed, atoms of the slab that have moved by over 1 Å: 2 Al and 3 O (the deepest began 4.1 Å beneath the host's top). The furthest move is 1.41 Å. Bonds between its remaining atoms that are broken: 5 Al–O. New ones: 7 Al–O (1.80 to 2.18 Å).", "r²SCAN": 6.8}, {"member": "point 2 of an evenly scattered sequence", "note": "In r²SCAN: The Ar is reflected, and keeps 2.84 eV (11.4% of its energy). Nothing else leaves within 266 fs. Once relaxed, atoms of the slab that have moved by over 1 Å: 1 Al (it began 1.9 Å beneath the host's top). The furthest move is 1.64 Å. Bonds between its remaining atoms that are broken: 1 Al–O. New ones: 8 Al–O (1.88 to 2.22 Å).", "r²SCAN": 11.4}]}, {"quantity": "the projectile's greatest depth beneath the host's highest atom, in Å", "methods_and_checks": ["Each value is from one trajectory of a neutral atom into a slab at rest, by Born–Oppenheimer dynamics in VASP in the functional that is named. It hasn't been checked against measurements."], "members": [{"member": "a point 0.1 Å from the highest Al atom", "r²SCAN": -0.66}, {"member": "a point 0.1 Å from the highest atom, which is O", "note": "Its own record lists a doubt.", "r²SCAN": 0.07}, {"member": "a point 0.1 Å from the middle of the widest gap between the top atoms", "note": "Its own record lists a doubt.", "r²SCAN": 1.7}, {"member": "point 1 of an evenly scattered sequence", "r²SCAN": 0.04}, {"member": "point 2 of an evenly scattered sequence", "r²SCAN": 1.32}]}, {"quantity": "the greatest kinetic energy of any of the slab's atoms, in eV", "methods_and_checks": ["Each value is from one trajectory of a neutral atom into a slab at rest, by Born–Oppenheimer dynamics in VASP in the functional that is named. It hasn't been checked against measurements."], "members": [{"member": "a point 0.1 Å from the highest Al atom", "r²SCAN": 15.64}, {"member": "a point 0.1 Å from the highest atom, which is O", "note": "Its own record lists a doubt.", "r²SCAN": 13.08}, {"member": "a point 0.1 Å from the middle of the widest gap between the top atoms", "note": "Its own record lists a doubt.", "r²SCAN": 8.4}, {"member": "point 1 of an evenly scattered sequence", "r²SCAN": 6.29}, {"member": "point 2 of an evenly scattered sequence", "r²SCAN": 6.77}]}, {"quantity": "the potential energy at the step with the greatest force on the projectile, in eV", "methods_and_checks": ["Single points in VASP on structures from one r²SCAN trajectory for each member, counted from the slab at rest and the projectile far away. All the methods share those structures, and what an impact leaves is partly chance, so their agreement doesn't make a jump between members a trend. No such energy has been checked against a measurement."], "members": [{"member": "a point 0.1 Å from the highest Al atom", "r²SCAN": 13.21, "r²SCAN+rVV10": 13.08, "PBEsol": 12.79, "RPBE": 13.91}, {"member": "a point 0.1 Å from the highest atom, which is O", "note": "Its own record lists a doubt.", "r²SCAN": 9.14, "r²SCAN+rVV10": 9.02, "PBEsol": 8.58, "RPBE": 9.46}, {"member": "a point 0.1 Å from the middle of the widest gap between the top atoms", "note": "Its own record lists a doubt.", "r²SCAN": 8.43, "r²SCAN+rVV10": 8.26, "PBEsol": 7.97, "RPBE": 8.97}, {"member": "point 1 of an evenly scattered sequence", "r²SCAN": 13.51, "r²SCAN+rVV10": 13.35, "PBEsol": 13.12, "RPBE": 14.43}, {"member": "point 2 of an evenly scattered sequence", "r²SCAN": 8.65, "r²SCAN+rVV10": 8.48, "PBEsol": 8.16, "RPBE": 9.26}], "agreement": {"margin": 0.2, "all methods": {"on_each_member's_sign": {"agree": 5, "disagree": 0}, "on_each_pair's_order": {"agree": 8, "disagree": 0, "too_close_to_tell": 2}}, "r²SCAN+rVV10 against r²SCAN": {"on_each_member's_sign": {"agree": 5, "disagree": 0}, "on_each_pair's_order": {"agree": 10, "disagree": 0}, "mean_difference": -0.15, "mean_absolute_difference_as_percent_of_the_mean_size": 1.4, "mean_absolute_difference_in_changes_between_members_as_percent_of_their_mean_size": 1.0}, "PBEsol against r²SCAN": {"on_each_member's_sign": {"agree": 5, "disagree": 0}, "on_each_pair's_order": {"agree": 9, "disagree": 0, "too_close_to_tell": 1}, "mean_difference": -0.464, "mean_absolute_difference_as_percent_of_the_mean_size": 4.4, "mean_absolute_difference_in_changes_between_members_as_percent_of_their_mean_size": 2.8}, "RPBE against r²SCAN": {"on_each_member's_sign": {"agree": 5, "disagree": 0}, "on_each_pair's_order": {"agree": 9, "disagree": 0, "too_close_to_tell": 1}, "mean_difference": 0.618, "mean_absolute_difference_as_percent_of_the_mean_size": 5.8, "mean_absolute_difference_in_changes_between_members_as_percent_of_their_mean_size": 9.2}}}, {"quantity": "the lasting energy of the relaxed slab and of all that left it, in eV", "methods_and_checks": ["Single points in VASP on structures from one r²SCAN trajectory for each member, counted from the slab at rest and the projectile far away. All the methods share those structures, and what an impact leaves is partly chance, so their agreement doesn't make a jump between members a trend. No such energy has been checked against a measurement. The periodic cells are small, which can change what leaves and the damage. Such cells were tested against much larger ones with Ar, on a learned potential. Where either cell lost an atom off its top, both lost as many in about 70%. The counts of broken bonds differed by 28% of their mean. Bonds are judged by distance."], "members": [{"member": "a point 0.1 Å from the highest Al atom", "r²SCAN": 0.46, "r²SCAN+rVV10": 0.43, "PBEsol": 0.36, "RPBE": 0.53}, {"member": "a point 0.1 Å from the highest atom, which is O", "note": "Its own record lists a doubt.", "r²SCAN": 0.69, "r²SCAN+rVV10": 0.62, "PBEsol": 0.34, "RPBE": 0.8}, {"member": "a point 0.1 Å from the middle of the widest gap between the top atoms", "note": "Its own record lists a doubt.", "r²SCAN": 0.39, "r²SCAN+rVV10": 0.29, "PBEsol": 0.06, "RPBE": 0.51}, {"member": "point 1 of an evenly scattered sequence", "r²SCAN": 1.47, "r²SCAN+rVV10": 1.39, "PBEsol": 1.33, "RPBE": 1.91}, {"member": "point 2 of an evenly scattered sequence", "r²SCAN": 1.38, "r²SCAN+rVV10": 1.29, "PBEsol": 1.04, "RPBE": 1.58}], "agreement": {"margin": 0.3, "all methods": {"on_each_member's_sign": {"agree": 4, "disagree": 0, "too_close_to_tell": 1}, "on_each_pair's_order": {"agree": 6, "disagree": 0, "too_close_to_tell": 4}}, "r²SCAN+rVV10 against r²SCAN": {"on_each_member's_sign": {"agree": 4, "disagree": 0, "too_close_to_tell": 1}, "on_each_pair's_order": {"agree": 6, "disagree": 0, "too_close_to_tell": 4}, "mean_difference": -0.074, "mean_absolute_difference_as_percent_of_the_mean_size": 8.4, "mean_absolute_difference_in_changes_between_members_as_percent_of_their_mean_size": 5.2}, "PBEsol against r²SCAN": {"on_each_member's_sign": {"agree": 4, "disagree": 0, "too_close_to_tell": 1}, "on_each_pair's_order": {"agree": 6, "disagree": 0, "too_close_to_tell": 4}, "mean_difference": -0.252, "mean_absolute_difference_as_percent_of_the_mean_size": 28.7, "mean_absolute_difference_in_changes_between_members_as_percent_of_their_mean_size": 22.7}, "RPBE against r²SCAN": {"on_each_member's_sign": {"agree": 5, "disagree": 0}, "on_each_pair's_order": {"agree": 6, "disagree": 0, "too_close_to_tell": 4}, "mean_difference": 0.188, "mean_absolute_difference_as_percent_of_the_mean_size": 21.4, "mean_absolute_difference_in_changes_between_members_as_percent_of_their_mean_size": 26.9}}}]}